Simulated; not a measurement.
{"property": "nucleation of a metal on a surface: a small cluster, flat against heaped", "metal": "Sn", "atoms": 4, "substrate": "α-cristobalite SiO₂(101) with 4.9 single silanols per nm²", "series": ["Sn clusters on α-cristobalite SiO₂(101) with 4.9 single silanols per nm², by the number of atoms", "Clusters of 4 atoms on α-cristobalite SiO₂(101) with 4.9 single silanols per nm², by the metal", "Clusters of 4 Sn atoms, by the substrate"], "slab": "The slab was cut from the bulk crystal, with two sheets of tetrahedra. Its lowest layers are held at the bulk's places, and their cut bonds are capped with H. Its top was annealed with the learned potential PET-MAD-S 1.6, and r²SCAN+rVV10 then chose among several forms. Its cell has 112 atoms.", "method": "Plane-wave PAW DFT, with a dipole correction, a 2×2 k-mesh and 0.03 eV of Gaussian smearing, from which the energies are extrapolated to none. r²SCAN+rVV10 (cutoff 570 eV) chose the structures. PBEsol (510 eV) and rev-vdW-DF2 (510 eV) relaxed those again wherever they give a value, with no wider search. All are on r²SCAN+rVV10's lattice. HSE06+D3(BJ) (510 eV) gives single points on r²SCAN+rVV10's structures. In the DFT code each final energy had a search for lower electronic states with collinear spins, which doesn't try every magnetic order. There is no spin–orbit, zero-point or thermal term, and no vibrations were calculated. The free atom is in each method's lowest state, which needn't be the real atom's.", "search": "The learned potentials PET-MAD-S v1.6.0 and PET-OMat-S v1.0.0 (with D3) and a third one relaxed 450 random, grown and altered starts, and any that split or came within 4.3 Å of its periodic image was dropped. r²SCAN+rVV10 at 450 eV on a 1×1 k-mesh shifted off Γ began to relax 18 of their low structures, and went on with 8, of which 4 had the full settings. A potential also chose some of the relaxations' steps, but every structure here ends on DFT's own forces (at most 0.06 eV/Å, or 0.08 in the other relaxed methods).", "definitions": "A cluster is heaped if an atom sits on top of others, or stands over 1.2 Å above one and clearly further from the slab, so an upright one counts. Any other is called flat, and can be tilted, puckered or even three-dimensional. Either may be a saddle. One under which a bond of the slab has parted counts apart, as reacted. Reactions, alloying and defects weren't searched for. But for their difference, the energies are of the lower of flat and heaped, and a positive binding is a gain.", "known_errors": "This method missed our own marks against measurements. In r²SCAN+rVV10, dimers' binding on metals had a median error of 47% (0.09 eV; always guessing the measured median gives 34%), too strong in 6 of 14, with the right sign in 10 of 11 changes over 0.1 eV. Lone atoms' binding, nearly all on metals, had a median error of 26% (0.53 eV; always guessing the measured median gives 15%), too strong in 21 of 26, with the right sign in 48 of 62 changes over 0.1 eV. Whether the flat cluster of six is the lower gave the observed wetting in 50 of 59 pairs, and wrongly said 'wets' in 9 and 'does not wet' in 0, while guessing that metals alone are wetted gets 50. No nitride, silica or passivated face was among these. A search of twice the effort from another seed, on 25 random pairs of this sort, ended over 0.1 eV lower for 8 of 129 structures and as much higher for 1 (by at most 1.2 eV, or 11% of that one's binding against free atoms). It found 6 forms that the first hadn't, and missed 3. With a denser mesh (and a metal one layer thicker) or a wider sheet, the binding per atom of 12 clusters of four against free atoms moved by at most 0.09 eV (2%). Heaped less flat moved by at most 0.11 eV (10% of its mean size), but for one case whose new search missed the lowest heap, by 2.0 eV.", "doubts": ["Some of these results are doubtful; see the notes after them."], "energies_eV": {"heaped less flat, for the whole cluster (positive if flat is lower)": {"r²SCAN+rVV10": 0.07, "PBEsol": -0.08, "rev-vdW-DF2": 0.03, "HSE06+D3(BJ)": 0.14}, "binding per atom, against lone adatoms": {"r²SCAN+rVV10": 1.72, "PBEsol": 1.91, "rev-vdW-DF2": 1.77, "HSE06+D3(BJ)": 1.72}, "binding of the last atom, against a lone adatom": {"r²SCAN+rVV10": 3.08, "PBEsol": 3.39, "rev-vdW-DF2": 2.99}, "binding per atom, against free atoms": {"r²SCAN+rVV10": 2.49, "PBEsol": 2.63, "rev-vdW-DF2": 2.47, "HSE06+D3(BJ)": 2.52}, "binding against two clusters, of 2 and 2 atoms": {"r²SCAN+rVV10": 3.59, "PBEsol": 4.06, "rev-vdW-DF2": 3.58, "HSE06+D3(BJ)": 3.49}}, "agreement_on_the_sign": {"heaped less flat, for the whole cluster (positive if flat is lower)": "the methods disagree", "binding per atom, against lone adatoms": "all 4 methods agree"}, "structures_in_r²SCAN+rVV10": {"surface_cell_ang": [[12.86, 0.0], [-2.05, 12.69]], "flat": {"shape": "planar", "raised_atoms": 0, "distances_between_neighbours_ang": [2.79, 2.82, 2.87, 2.87, 2.92], "each_atom's_nearest_in_the_slab_ang": ["H 2.83", "H 2.84", "O 2.47", "H 3.17, H 3.38, O 3.44"], "heights_over_the_clean_slab's_highest_atom_but_H_ang": [2.53, 1.78, 2.3, 1.91], "largest_move_of_a_slab_atom_but_H_ang": 0.41, "bader_charge_e": 0.13, "atoms'_Hirshfeld_moments_muB": [0.0, 0.0, 0.0, 0.0], "moment_of_the_cell_muB": 0.0, "highest_filled_and_lowest_empty_level_on_the_mesh_from_the_vacuum_eV": [-5.11, -3.19], "binding_within_the_cluster_lifted_off_and_frozen_eV": 9.08, "binding_of_that_frozen_cluster_to_the_slab_eV": 0.86, "distance_to_its_periodic_image_ang": 8.2, "atoms_from_its_middle_ang": ["Sn -1.31 -0.49 0.40", "Sn 1.32 0.53 -0.35", "Sn 0.93 -2.26 0.17", "Sn -0.94 2.21 -0.22"], "nearest_slab_atoms_ang": ["O 0.17 -2.82 -2.11", "H -3.31 0.16 -1.51", "H 1.74 2.99 -1.71", "H 0.04 -3.78 -2.19"]}, "heaped": {"shape": "planar", "raised_atoms": 1, "distances_between_neighbours_ang": [2.79, 2.81, 2.88, 2.92, 2.95], "each_atom's_nearest_in_the_slab_ang": ["H 2.75, H 3.03", "O 2.40", "H 3.32", "H 3.18"], "heights_over_the_clean_slab's_highest_atom_but_H_ang": [2.23, 2.11, 3.27, 3.4], "largest_move_of_a_slab_atom_but_H_ang": 0.34, "bader_charge_e": 0.12, "atoms'_Hirshfeld_moments_muB": [0.0, 0.0, 0.0, 0.0], "moment_of_the_cell_muB": 0.0, "highest_filled_and_lowest_empty_level_on_the_mesh_from_the_vacuum_eV": [-5.21, -3.32], "binding_within_the_cluster_lifted_off_and_frozen_eV": 9.07, "binding_of_that_frozen_cluster_to_the_slab_eV": 0.8, "distance_to_its_periodic_image_ang": 8.3, "atoms_from_its_middle_ang": ["Sn -1.36 -0.26 -0.52", "Sn -0.12 2.38 -0.64", "Sn 1.36 0.19 0.51", "Sn 0.12 -2.32 0.65"], "nearest_slab_atoms_ang": ["O 0.92 1.95 -2.76", "H -2.63 1.39 -2.31", "H 1.05 0.98 -2.85", "H 0.78 -1.42 -2.33"]}}, "states_in_HSE06+D3(BJ)": {"flat": {"moment_of_the_cell_muB": 0.0, "highest_filled_and_lowest_empty_level_on_the_mesh_from_the_vacuum_eV": [-5.3, -2.97]}, "heaped": {"moment_of_the_cell_muB": 0.0, "highest_filled_and_lowest_empty_level_on_the_mesh_from_the_vacuum_eV": [-5.41, -3.1]}, "clean slab": {"band_edges_from_the_vacuum_on_a_2x2_mesh_through_Gamma_eV": [-9.17, -1.4]}, "D3's_part_of_heaped_less_flat_which_can_jump_with_coordination_eV": 0.22}, "lone_adatom": {"binding_against_the_free_atom_eV": {"r²SCAN+rVV10": 0.77, "PBEsol": 0.72, "rev-vdW-DF2": 0.7, "HSE06+D3(BJ)": 0.79}, "in_r²SCAN+rVV10": {"each_atom's_nearest_in_the_slab_ang": ["O 2.39, H 2.74"], "heights_over_the_clean_slab's_highest_atom_but_H_ang": [1.9], "largest_move_of_a_slab_atom_but_H_ang": 0.51, "bader_charge_e": 0.09, "atoms'_Hirshfeld_moments_muB": [1.7], "moment_of_the_cell_muB": 2.0, "highest_filled_and_lowest_empty_level_on_the_mesh_from_the_vacuum_eV": [-4.47, -2.6]}}, "free_atom's_unpaired_electrons": {"r²SCAN+rVV10": 2.0, "PBEsol": 2.0, "rev-vdW-DF2": 2.0, "HSE06+D3(BJ)": 2.0}, "clean_slab_in_r²SCAN+rVV10": {"band_edges_from_the_vacuum_on_a_2x2_mesh_through_Gamma_eV": [-8.31, -1.59]}, "other_runs": "Those of the lone adatom, the clean slab and the other references are in this pair's record of two atoms, and each smaller cluster's in its own.", "notes_on_the_results": {"doubts": ["Under the heaped cluster of 3, a slab atom over 4.5 Å away moved by 1.5 Å, so its energy may include a change of the surface itself.", "The program questioned the state or energy of the free atom in PBEsol (fractionally_occupied_shell) and the free atom in rev-vdW-DF2 (fractionally_occupied_shell)."]}, "run_times": ["relaxations with a learned potential, and not DFT, 5 runs (116 atoms): 1 to 27 s each on one shared H100.", "search for a cluster's structures on the learned potential PET-MAD-S v1.6.0 (116 atoms): 769 s on 8 vCPUs (AMD EPYC).", "search for a cluster's structures on the learned potential PET-OMat-S v1.0.0 (116 atoms): 1,014 s on 8 vCPUs (AMD EPYC).", "r²SCAN+rVV10 points of a first look at a cluster, in the DFT code, 9 runs (116 atoms): 107 to 254 s each on 8 vCPUs (AMD EPYC, Intel Xeon).", "r²SCAN+rVV10 points of a first look at a cluster (first steps chosen on PET-MAD-S v1.6.0, corrected to them), in the DFT code, 5 runs (116 atoms): 124 to 320 s each on 8 vCPUs (AMD EPYC, AMD EPYC 9755).", "r²SCAN+rVV10 points of a first look at a cluster (first steps chosen on PET-OMat-S v1.0.0, corrected to them), in the DFT code, 4 runs (116 atoms): 174 to 328 s each on 8 vCPUs (Intel Xeon).", "r²SCAN+rVV10 points that relax a cluster, in the DFT code, 7 runs (116 atoms): 58 to 249 s each on 8 vCPUs (AMD EPYC, Intel Xeon).", "r²SCAN+rVV10 points that relax a cluster (first steps chosen on PET-MAD-S v1.6.0, corrected to them), in the DFT code (116 atoms): 377 s on 8 vCPUs (Intel Xeon).", "r²SCAN+rVV10 points that relax a cluster, with the search for lower states, in the DFT code, 4 runs (116 atoms): 234 to 398 s each on 16 vCPUs (AMD EPYC, AMD EPYC 9755, Intel Xeon, Intel Xeon 6975P-C).", "PBEsol points that relax a cluster, with the search for lower states, in the DFT code, 2 runs (116 atoms): 156 to 889 s each on 16 vCPUs (AMD EPYC, Intel Xeon).", "rev-vdW-DF2 points that relax a cluster, with the search for lower states, in the DFT code, 2 runs (116 atoms): 143 to 171 s each on 16 vCPUs (AMD EPYC, Intel Xeon 6975P-C).", "HSE06+D3(BJ) single point of a cluster on its slab, with the search for lower states, in the DFT code, 2 runs (116 atoms): 769 to 952 s each on 32 vCPUs (Intel Xeon).", "r²SCAN+rVV10 single points of a cluster lifted off its slab, with the search for lower states, in the DFT code, 2 runs (4 atoms): 92 to 153 s each on 8 vCPUs (AMD EPYC 9755)."]}